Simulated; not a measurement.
{"subject": "Diffusion of B as an interstitial along the coincidence interface of NiAl(110) with O-terminated α-quartz SiO2(0001)", "series": ["Interstitials diffusing along the coincidence interface of NiAl(110) with O-terminated α-quartz SiO2(0001), in which the moving element changes", "Diffusion of B as an interstitial along interfaces of NiAl (CsCl type), in which the liner or cap changes"], "method": "Plane-wave PAW r²SCAN, at a cutoff of 540 eV, with no spin–orbit coupling, zero-point energy, tunnelling or entropy. The periodic cell has 320 sites and one defect, 8.6 Å from its images. Its size is fixed, as are the atoms at its second interface, 12.1 Å away through the NiAl and 10.9 Å on the other side. The perfect crystal's cell has 128 sites, and meshes that are about as dense. A learned potential proposed the defect's forms and the hops between them, some of several atoms at once, from 4.5 Å into the NiAl, where heights are negative, to 1.0 Å beyond the interface. The guest wasn't tried on the sites of the SiO2 or inside that, where it may lie lower. An optimiser of ours then relaxed on r²SCAN's forces the forms that might be lowest, and the forms and saddles of the lowest routes, aiming at 0.03 eV/Å, on 2 k-points and with a Gaussian smearing of 0.25 eV. Those runs had no spin. For some lesser hop it found only a path that stays under the route's top, and no saddle. Hops in which atoms pass from site to site in a ring round the cell, or that take an antisite about half its width from the rest of the defect, were left out. Each relaxed hop was traced from end to end, in steps that move no atom by more than about 1 Å, so a short one may have no points but its ends and its top. No frequencies were calculated. Each energy is a single point on 14 k-points, with a search for lower electronic states, extrapolated from a smearing of 0.15 eV. There the program solves a few k-points and interpolates to the rest, and the search's trials take a coarser mesh. The other methods are such single points on r²SCAN's deciding structures, on 14 k-points, scaled to their own volume of NiAl: PBEsol (510 eV, lengths × 0.9993) and RPBE (510 eV, lengths × 1.0186). Lengths, charges and moments are r²SCAN's. A route is a chain of hops that carries B on without end, at least partly along the named direction, and its migration barrier is its highest point over that defect's lowest form. Each migration barrier counts from the lowest state in its own cell, so where the interface binds the mover it can have a higher one than the crystal and still carry more.", "known_errors": "In random cases without a gap, a second search, twice as hard and on another potential, changed the easiest direction's value by 0.03 eV on average (2% of the mean value), and by over 0.1 eV in 4 of 32, and the other direction's by 0.02 eV on average (1% of the mean value), and by over 0.1 eV in 3 of 32. In tests, mostly of metals' grain boundaries, a new search in a cell of about twice the area changed the easiest direction's value by 0.15 eV on average (8% of the mean value), and by over 0.1 eV in 7 of 12, and the other direction's by 0.13 eV on average (6% of the mean value), and by over 0.1 eV in 3 of 11. One ordered boundary or interface at 0 K isn't a real one, which is more disordered and has many routes.", "lab_check": "This sort missed its lab check, of activation energies along wires' interfaces. Differences between liners or caps were off by 0.39 eV, or 128% of their measured size. Real liners and caps are often amorphous, and ours are crystals.", "clean_interface": {"method": "r²SCAN", "surface_cells_of_wire_and_partner": [15, 8], "angle_between_their_shortest_lattice_vectors_deg": 30.0, "wire_strain_percent": 0, "partner_principal_strains_percent": [2.9, 0.8], "wire_thickness_A": 12.1, "partner_thickness_A": 10.9, "wire_atoms_in_a_full_layer": 30, "wire_atoms_added_at_the_interface": 4, "wires_outer_layers": [{"atoms": 5, "spacing_from_the_partners_first_layer_A": 0.46}, {"atoms": 29, "spacing_from_the_partners_first_layer_A": 2.39}], "pairs_across_the_interface": {"Al-O": {"shortest_A": 1.72, "within_2.24_A": {"pairs_per_nm2": 14.4, "mean_A": 1.88}}, "Al-Si": {"shortest_A": 2.82}, "Ni-O": {"shortest_A": 2.18, "within_2.28_A": {"pairs_per_nm2": 1.1, "mean_A": 2.21}}, "Ni-Si": {"shortest_A": 3.21}}, "work_of_separation_J_m2": 5.68, "parted_face": "The faces keep the interface's own arrangement or number of atoms, so they aren't both perfect.", "work_of_adhesion_against_a_perfect_face_J_m2": 5.0, "work_of_parting_one_layer_within_the_wire_J_m2": 3.37, "bonds_that_the_partners_bare_face_formed_A": {"O-O": [1.44, 1.61, 1.61, 1.61, 1.61, 1.62, 1.62]}, "partner": "Every layer of it has distorted, by 0.31 to 1.19 Å.", "found_by": "learned potentials' searches over translations and the number of the wire's formula units, with the lowest forms relaxed in r²SCAN. The orientation and termination were chosen, and the interface was kept sharp.", "antisites": "The clean interface already has Ni on sites of the crystal's Al (1.3 to 1.6 Å from the plane). Sites here are named by their atoms in the clean cell. So a guest or vacancy in such an atom's place is really on the other sublattice, and its binding includes that antisite's removal, while the other element in its place restores the crystal's order."}, "doubts": ["Some of these results are doubtful; see the notes after them."], "in_the_perfect_crystal": [{"defect": "B as an interstitial", "searched": {"PET-MAD": {"starts": 27, "forms": 3, "paths": 52}, "r²SCAN": {"forms": 3, "paths": 4, "further_tops_looked_at": 18}}, "forms": [{"form": "A", "B": {"neighbours_A": {"Ni": [1.79, 1.79], "Al": [2.13, 2.13, 2.14, 2.14]}, "next_atom_beyond_those_A": 3.2, "Voronoi_volume_A3": 8.1, "Bader_charge_e": -1.79}, "over_the_lowest_form_eV": {"r²SCAN": 0.0}}, {"form": "B", "B": {"neighbours_A": {"Ni": [1.86, 1.86], "Al": [2.04, 2.04]}, "next_atom_beyond_those_A": 2.37, "Voronoi_volume_A3": 8.1}, "over_the_lowest_form_eV": {"r²SCAN": 0.11}}], "main_hops": [{"hop": 1, "between_forms": ["B", "A"], "atoms_that_move_A": [["B", 0.58]], "B_at_the_top": {"neighbours_A": {"Ni": [1.86, 1.86], "Al": [2.04, 2.04]}, "next_atom_beyond_those_A": 2.37, "Voronoi_volume_A3": 8.1}, "top": "Its higher end, as no barrier was found between the two.", "top_over_its_two_ends_eV": {"r²SCAN": [0.0, 0.11]}, "top_over_the_lowest_form_eV": {"r²SCAN": 0.11}}, {"hop": 2, "between_forms": ["A", "B"], "atoms_that_move_A": [["B", 2.92]], "B_at_the_top": {"neighbours_A": {"Ni": [1.92, 1.92, 1.99, 1.99], "Al": [1.95, 1.95]}, "next_atom_beyond_those_A": 3.0, "Voronoi_volume_A3": 7.5}, "top_over_its_two_ends_eV": {"r²SCAN": [0.26, 0.15]}, "top_over_the_lowest_form_eV": {"r²SCAN": 0.26}}], "lowest_route_in_any_direction": {"hops_in_a_repeat": 2, "repeat_A": 2.86, "highest_hop": 2, "migration_barrier_eV": {"r²SCAN": 0.26, "PBEsol": 0.15, "RPBE": 0.17}}}], "at_the_interface": [{"defect": "B as an interstitial", "searched": {"PET-MAD": {"starts": 224, "forms": 123, "paths": 570}, "r²SCAN": {"forms": 35, "paths": 22, "further_tops_looked_at": 29}}, "forms": [{"form": "A", "B": {"height_A": 0.5, "neighbours_A": {"O": [1.36, 1.45]}, "next_atom_beyond_those_A": 1.98, "Voronoi_volume_A3": 10.5, "Bader_charge_e": 1.37}, "atoms_between_sites": ["Al", "B", "O"], "host_atoms_well_off_their_sites": 1, "over_the_lowest_form_eV": {"r²SCAN": 0.0}}, {"form": "B", "B": {"height_A": 0.49, "neighbours_A": {"O": [1.35, 1.45]}, "next_atom_beyond_those_A": 1.98, "Voronoi_volume_A3": 10.5, "Bader_charge_e": 1.36}, "atoms_between_sites": ["Al", "B", "O"], "host_atoms_well_off_their_sites": 1, "over_the_lowest_form_eV": {"r²SCAN": 0.03}}, {"form": "C", "B": {"height_A": -1.9, "neighbours_A": {"Ni": [1.98, 2.08, 2.1, 2.13, 2.22, 2.25]}, "next_atom_beyond_those_A": 2.61, "Voronoi_volume_A3": 10.5}, "antisites": ["B on Ni"], "atoms_between_sites": ["Al", "Ni"], "host_atoms_well_off_their_sites": 2, "over_the_lowest_form_eV": {"r²SCAN": 0.41}}, {"form": "D", "B": {"height_A": -1.87, "neighbours_A": {"Ni": [1.95, 2.03, 2.06, 2.21, 2.23], "Al": [2.21, 2.39]}, "next_atom_beyond_those_A": 2.63, "Voronoi_volume_A3": 9.6}, "atoms_between_sites": ["Al", "B", "Ni"], "host_atoms_well_off_their_sites": 1, "over_the_lowest_form_eV": {"r²SCAN": 0.47}}, {"form": "E", "B": {"height_A": -1.47, "neighbours_A": {"Ni": [1.96, 2.0, 2.02, 2.08], "Al": [2.2, 2.4]}, "next_atom_beyond_those_A": 2.61, "Voronoi_volume_A3": 10.3, "Bader_charge_e": -0.77}, "antisites": ["B on Al"], "atoms_between_sites": ["Al", "Al"], "host_atoms_well_off_their_sites": 1, "over_the_lowest_form_eV": {"r²SCAN": 0.53}}, {"form": "F", "B": {"height_A": -0.97, "neighbours_A": {"Ni": [1.82, 1.84, 1.88]}, "next_atom_beyond_those_A": 2.28, "Voronoi_volume_A3": 9.7, "Bader_charge_e": -0.58}, "over_the_lowest_form_eV": {"r²SCAN": 0.85}}, {"form": "G", "B": {"height_A": -1.9, "neighbours_A": {"Ni": [2.0, 2.02, 2.05, 2.07, 2.17, 2.61], "Al": [2.32, 2.34]}, "next_atom_beyond_those_A": 2.98, "Voronoi_volume_A3": 9.4}, "atoms_between_sites": ["Al", "Al", "B", "O"], "host_atoms_well_off_their_sites": 3, "over_the_lowest_form_eV": {"r²SCAN": 1.0}}, {"form": "H", "B": {"height_A": -1.97, "neighbours_A": {"Ni": [1.96, 1.98, 1.99, 2.06], "Al": [2.1, 2.14]}, "next_atom_beyond_those_A": 2.63, "Voronoi_volume_A3": 8.8, "Bader_charge_e": -1.2}, "atoms_between_sites": ["Al", "B"], "host_atoms_well_off_their_sites": 1, "over_the_lowest_form_eV": {"r²SCAN": 1.05}}, {"form": "I", "B": {"height_A": -1.37, "neighbours_A": {"Ni": [1.82, 1.85, 1.9, 1.92], "Al": [2.06, 2.13]}, "next_atom_beyond_those_A": 3.07, "Voronoi_volume_A3": 7.5}, "atoms_between_sites": ["Al", "B"], "host_atoms_well_off_their_sites": 1, "over_the_lowest_form_eV": {"r²SCAN": 1.08}}, {"form": "J", "B": {"height_A": -1.92, "neighbours_A": {"Ni": [1.86, 1.9, 1.95, 2.04], "Al": [2.11]}, "next_atom_beyond_those_A": 2.39, "Voronoi_volume_A3": 8.6}, "over_the_lowest_form_eV": {"r²SCAN": 1.09}}, {"form": "K", "B": {"height_A": -2.12, "neighbours_A": {"Ni": [1.81, 1.95, 1.98, 2.12, 2.21], "Al": [2.31]}, "next_atom_beyond_those_A": 2.52, "Voronoi_volume_A3": 9.5}, "antisites": ["B on Ni"], "atoms_between_sites": ["Al", "Ni"], "host_atoms_well_off_their_sites": 2, "over_the_lowest_form_eV": {"r²SCAN": 1.2}}, {"form": "L", "B": {"height_A": -1.75, "neighbours_A": {"Ni": [1.82, 2.02, 2.11], "Al": [2.16]}, "next_atom_beyond_those_A": 2.5, "Voronoi_volume_A3": 11.9}, "atoms_between_sites": ["Al", "B"], "host_atoms_well_off_their_sites": 1, "over_the_lowest_form_eV": {"r²SCAN": 1.22}}, {"form": "M", "B": {"height_A": -0.91, "neighbours_A": {"Ni": [1.82, 1.84], "Al": [2.11, 2.17, 2.33]}, "next_atom_beyond_those_A": 2.95, "Voronoi_volume_A3": 12.9}, "atoms_between_sites": ["Al", "B"], "host_atoms_well_off_their_sites": 1, "over_the_lowest_form_eV": {"r²SCAN": 1.36}}, {"form": "N", "B": {"height_A": -2.09, "neighbours_A": {"Ni": [1.96, 2.07, 2.09, 2.11, 2.15], "Al": [2.15, 2.34]}, "next_atom_beyond_those_A": 2.67, "Voronoi_volume_A3": 9.0, "moment_muB": 0.0}, "atoms_between_sites": ["Al", "Al", "B"], "host_atoms_well_off_their_sites": 2, "over_the_lowest_form_eV": {"r²SCAN": 1.38}}, {"form": "O", "B": {"height_A": -1.82, "neighbours_A": {"Ni": [1.93, 1.98, 2.02, 2.13], "Al": [2.11, 2.17]}, "next_atom_beyond_those_A": 2.7, "Voronoi_volume_A3": 9.4, "Bader_charge_e": -1.2}, "atoms_between_sites": ["Al", "B"], "host_atoms_well_off_their_sites": 1, "over_the_lowest_form_eV": {"r²SCAN": 1.43}}], "main_hops": [{"hop": 1, "between_forms": ["G", "C"], "atoms_that_move_A": [["B", 2.6], ["Ni", 1.94], ["Al", 1.64], ["O", 0.99]], "B_at_the_top": {"height_A": -1.75, "neighbours_A": {"Ni": [1.9, 1.92, 1.94, 1.97], "Al": [2.15]}, "next_atom_beyond_those_A": 2.67, "Voronoi_volume_A3": 9.6}, "top_over_its_two_ends_eV": {"r²SCAN": [0.29, 0.88]}, "top_over_the_lowest_form_eV": {"r²SCAN": 1.29}}, {"hop": 2, "between_forms": ["K", "C"], "atoms_that_move_A": [["Ni", 2.4]], "Ni_at_the_top": {"height_A": -0.94, "neighbours_A": {"B": [1.77]}, "next_atom_beyond_those_A": 2.37, "Voronoi_volume_A3": 15.6}, "top_over_its_two_ends_eV": {"r²SCAN": [0.17, 0.96]}, "top_over_the_lowest_form_eV": {"r²SCAN": 1.37}}, {"hop": 3, "between_forms": ["N", "G"], "atoms_that_move_A": [["Al", 1.96], ["Ni", 0.81], ["Ni", 0.81]], "Al_at_the_top": {"height_A": -0.3, "neighbours_A": {"O": [1.7]}, "next_atom_beyond_those_A": 2.05, "Voronoi_volume_A3": 12.8}, "top_over_its_two_ends_eV": {"r²SCAN": [0.21, 0.59]}, "top_over_the_lowest_form_eV": {"r²SCAN": 1.59}}, {"hop": 4, "between_forms": ["F", "O"], "atoms_that_move_A": [["B", 4.07], ["Al", 0.99]], "B_at_the_top": {"height_A": -1.83, "neighbours_A": {"Ni": [1.9, 1.91, 2.13], "Al": [2.08, 2.2, 2.43]}, "next_atom_beyond_those_A": 2.77, "Voronoi_volume_A3": 9.5}, "top_over_its_two_ends_eV": {"r²SCAN": [0.87, 0.29]}, "top_over_the_lowest_form_eV": {"r²SCAN": 1.72}}, {"hop": 5, "between_forms": ["I", "J"], "atoms_that_move_A": [["B", 2.68]], "B_at_the_top": {"height_A": -1.35, "neighbours_A": {"Ni": [1.76, 1.85]}, "next_atom_beyond_those_A": 2.05, "Voronoi_volume_A3": 9.7}, "top_over_its_two_ends_eV": {"r²SCAN": [0.65, 0.64]}, "top_over_the_lowest_form_eV": {"r²SCAN": 1.73}}, {"hop": 6, "between_forms": ["N", "D"], "atoms_that_move_A": [["B", 2.3], ["Al", 1.39], ["Al", 0.83]], "B_at_the_top": {"height_A": -1.76, "neighbours_A": {"Ni": [1.9, 1.93, 1.98], "Al": [2.17]}, "next_atom_beyond_those_A": 2.55, "Voronoi_volume_A3": 10.6}, "top_over_its_two_ends_eV": {"r²SCAN": [0.37, 1.27]}, "top_over_the_lowest_form_eV": {"r²SCAN": 1.75}}, {"hop": 7, "between_forms": ["L", "H"], "atoms_that_move_A": [["B", 3.66], ["Al", 0.81]], "B_at_the_top": {"height_A": -1.79, "neighbours_A": {"Ni": [1.88, 1.98], "Al": [2.05, 2.1]}, "next_atom_beyond_those_A": 2.48, "Voronoi_volume_A3": 11.5}, "top_over_its_two_ends_eV": {"r²SCAN": [0.54, 0.71]}, "top_over_the_lowest_form_eV": {"r²SCAN": 1.76}}, {"hop": 8, "between_forms": ["E", "M"], "atoms_that_move_A": [["B", 1.86], ["Al", 1.6]], "B_at_the_top": {"height_A": -0.89, "neighbours_A": {"Ni": [1.81, 1.85], "Al": [2.16, 2.25, 2.31]}, "next_atom_beyond_those_A": 3.04, "Voronoi_volume_A3": 13.0}, "top_over_its_two_ends_eV": {"r²SCAN": [1.27, 0.43]}, "top_over_the_lowest_form_eV": {"r²SCAN": 1.79}}], "lowest_route_along_[001]": {"hops_in_a_repeat": 6, "repeat_A": {"[001]": 8.59, "[1-10]": 0.0}, "highest_hop": 6, "migration_barrier_eV": {"r²SCAN": 1.75, "PBEsol": 1.77, "RPBE": 1.74}}, "lowest_route_along_[1-10]": {"hops_in_a_repeat": 18, "repeat_A": {"[001]": 8.59, "[1-10]": 20.25}, "highest_hop": 8, "migration_barrier_eV": {"r²SCAN": 1.79, "PBEsol": 1.79, "RPBE": 1.74}}}], "result": {"in the perfect crystal": {"migration_barrier_eV": {"r²SCAN": 0.26, "PBEsol": 0.15, "RPBE": 0.17}}, "along [001]": {"migration_barrier_eV": {"r²SCAN": 1.75, "PBEsol": 1.77, "RPBE": 1.74}}, "along [1-10]": {"migration_barrier_eV": {"r²SCAN": 1.79, "PBEsol": 1.79, "RPBE": 1.74}}, "segregation_energy_eV_negative_if_bound": {"r²SCAN": -3.45, "PBEsol": -3.22, "RPBE": -3.19}, "easiest_top_over_the_lowest_state_in_the_perfect_crystal_eV": {"r²SCAN": -1.7, "PBEsol": -1.45, "RPBE": -1.44}, "easiest_direction_less_the_perfect_crystal_eV": {"r²SCAN": 1.49, "PBEsol": 1.61, "RPBE": 1.57}, "agreement": "The methods agree on the sign. In r²SCAN, PBEsol and RPBE the migration barrier is higher along the interface. They span 0.12 eV, or 7% of the largest.", "with_the_segregation_energy_counted": {"about": "That difference plus the segregation energy is the change in the activation energy of the flux that this defect carries, while it's dilute and in equilibrium with the perfect crystal. A strongly bound one soon fills its sites, and then gains less. Another defect may carry more.", "easiest_direction_less_the_perfect_crystal_eV": {"r²SCAN": -1.96, "PBEsol": -1.61, "RPBE": -1.61}, "agreement": "The methods agree on the sign. In r²SCAN, PBEsol and RPBE that flux has a lower activation energy along the interface. They span 0.35 eV, or 18% of the largest."}, "log10_rates": {"about": "The common logarithm of (kT/h) exp(−E/kT), per second, with that migration barrier as E. The prefactor is assumed, and entropies and correlation are left out, so it may be off by a few powers of ten. It's for a defect that is already there.", "at_100_C": {"easiest direction": {"r²SCAN": -10.7, "PBEsol": -11.0, "RPBE": -10.6, "spread": 0.4}, "perfect crystal": {"r²SCAN": 9.4, "PBEsol": 10.9, "RPBE": 10.6, "spread": 1.5}}, "at_400_C": {"easiest direction": {"r²SCAN": 0.0, "PBEsol": -0.1, "RPBE": 0.1, "spread": 0.2}, "perfect crystal": {"r²SCAN": 11.2, "PBEsol": 12.0, "RPBE": 11.9, "spread": 0.8}}}}, "structures": {"of": "B as an interstitial, at the interface, relaxed in r²SCAN", "cell_A": [[8.5906, 0.0, 0.0], [0.0, 20.2483, 0.0], [-0.2055, -1.1179, 22.9978]], "interface_at_z_A": 11.5, "symbols": "Ni Al Ni Al Ni Al Ni Al Ni Al Ni Al Ni Al Ni Al Ni Al Ni Al Ni Al Ni Al Ni Al Ni Al Ni Al Si Si Si Si Si Si Si Si O O O O O O O O O O O O O O O O Ni Al Ni Al Ni Al Ni Al Ni Al Ni Al Ni Al Ni Al Ni Al Ni Al Ni Al Ni Al Ni Al Ni Al Ni Al Ni Al Ni Al Ni Al Ni Al Ni Al Ni Al Ni Al Ni Al Ni Al Ni Al Ni Al Ni Al Ni Al Ni Al Ni Al Ni Al Ni Al Ni Al Ni Al Ni Al Ni Al Ni Al Ni Al Ni Al Ni Al Ni Al Ni Al Ni Al Ni Al Ni Al Ni Al Ni Al Ni Al Ni Al Ni Al Ni Al Ni Al Ni Al Ni Al Ni Al Ni Al Ni Al Ni Al Ni Al Ni Al Ni Al Ni Al Ni Al Ni Al Ni Al Ni Al Ni Al Ni Al Ni Al Ni Al Ni Al Ni Al Ni Al Ni Al Ni Al O O O O O O O O O O O O O O O O Si Si Si Si Si Si Si Si O O O O O O O O O O O O O O O O Si Si Si Si Si Si Si Si O O O O O O O O O O O O O O O O Si Si Si Si Si Si Si Si O O O O O O O O O O O O O O O O Si Si Si Si Si Si Si Si O O O O O O O O O O O O O O O O Al Ni Al Ni B", "lowest_form_A": [[7.41, 20.07, 0.19], [0.32, 1.73, 0.01], [7.31, 3.6, 0.29], [-0.1, 4.44, 22.55], [7.67, 7.64, 0.39], [0.33, 8.46, 22.94], [7.73, 11.6, 0.33], [0.19, 12.48, 23.0], [7.57, 15.77, 0.08], [0.07, 16.78, 22.88], [1.77, 19.88, 0.2], [2.83, 0.67, 22.97], [2.13, 4.27, 0.26], [3.29, 5.0, 22.6], [1.57, 7.4, 0.3], [2.36, 9.73, 21.54], [1.76, 11.62, 0.53], [2.89, 12.56, 22.99], [1.49, 14.75, 22.98], [3.01, 16.68, 22.89], [4.41, 19.92, 0.24], [5.64, 0.66, 22.92], [4.51, 3.78, 0.38], [6.07, 5.73, 0.18], [3.17, 9.55, 0.44], [5.98, 9.55, 0.02], [4.38, 11.6, 0.14], [5.87, 12.32, 22.56], [4.62, 15.63, 0.08], [5.81, 16.92, 22.61], [6.15, -0.82, 20.42], [6.05, 14.71, 20.44], [5.92, 9.85, 20.38], [5.83, 4.63, 20.53], [1.69, 17.09, 20.41], [1.72, 12.2, 20.11], [1.8, 7.1, 20.4], [1.35, 2.23, 20.61], [6.41, 18.18, 21.43], [6.56, 13.49, 21.38], [6.09, 8.53, 21.29], [6.87, 3.85, 21.57], [2.34, 15.92, 21.35], [2.2, 10.68, 20.13], [2.33, 6.0, 21.45], [1.42, 0.97, 21.67], [5.23, 15.69, 21.45], [5.42, 11.06, 21.35], [4.89, 5.3, 21.72], [5.48, 0.41, 21.19], [1.46, 12.82, 21.64], [1.16, 8.38, 21.2], [1.01, 3.58, 21.42], [0.73, 17.83, 21.5], [7.42, 1.63, 1.99], [0.37, 3.64, 2.02], [7.55, 5.64, 2.07], [0.37, 7.67, 2.27], [7.48, 9.65, 2.05], [0.28, 11.69, 2.32], [7.43, 13.72, 1.92], [0.33, 15.71, 1.97], [7.38, 17.79, 1.77], [0.27, 19.8, 2.04], [1.72, 1.53, 2.05], [3.11, 3.57, 2.23], [1.77, 5.69, 2.18], [3.2, 7.72, 2.05], [1.69, 9.7, 2.3], [3.27, 11.66, 2.24], [1.76, 13.69, 2.1], [3.17, 15.73, 1.94], [1.74, 17.75, 1.9], [3.12, 19.78, 2.11], [4.57, 1.59, 2.05], [6.0, 3.64, 2.19], [4.5, 5.66, 2.07], [6.01, 7.63, 2.09], [4.73, 9.69, 2.19], [6.05, 11.69, 2.06], [4.7, 13.71, 1.83], [6.06, 15.74, 1.98], [4.66, 17.77, 1.84], [6.0, 19.84, 2.05], [7.5, 3.58, 4.07], [0.32, 5.61, 4.14], [7.44, 7.6, 4.12], [0.29, 9.66, 4.21], [7.43, 11.7, 4.21], [0.3, 13.71, 4.11], [7.46, 15.71, 4.0], [0.27, 17.73, 3.92], [7.46, 19.77, 4.04], [0.28, 1.55, 4.06], [1.69, 3.58, 4.14], [3.17, 5.61, 4.16], [1.81, 7.64, 4.17], [3.22, 9.66, 4.19], [1.78, 11.68, 4.23], [3.22, 13.71, 4.08], [1.75, 15.71, 3.96], [3.18, 17.73, 3.94], [1.69, 19.77, 4.06], [3.14, 1.54, 4.1], [4.59, 3.57, 4.13], [6.03, 5.6, 4.11], [4.61, 7.62, 4.08], [6.07, 9.65, 4.15], [4.67, 11.68, 4.2], [6.04, 13.71, 4.04], [4.62, 15.73, 3.98], [6.04, 17.74, 3.96], [4.6, 19.75, 4.04], [6.03, 1.55, 4.07], [7.49, 5.58, 6.16], [0.32, 7.61, 6.15], [7.46, 9.62, 6.17], [0.3, 11.66, 6.23], [7.47, 13.69, 6.16], [0.36, 15.69, 6.04], [7.49, 17.7, 5.98], [0.29, 19.75, 6.08], [7.46, 1.51, 6.1], [0.29, 3.56, 6.14], [1.74, 5.6, 6.18], [3.21, 7.6, 6.16], [1.76, 9.64, 6.19], [3.22, 11.66, 6.2], [1.77, 13.64, 6.16], [3.14, 15.69, 6.04], [1.73, 17.74, 5.89], [3.15, 19.76, 6.05], [1.7, 1.53, 6.13], [3.16, 3.55, 6.12], [4.6, 5.56, 6.17], [6.03, 7.58, 6.15], [4.65, 9.62, 6.19], [6.06, 11.68, 6.24], [4.62, 13.69, 6.15], [6.04, 15.7, 6.04], [4.58, 17.73, 6.0], [6.03, 19.74, 6.05], [4.61, 1.53, 6.07], [6.05, 3.55, 6.11], [7.47, 7.58, 8.11], [0.29, 9.62, 8.15], [7.4, 11.69, 8.38], [0.37, 13.65, 8.15], [7.59, 15.69, 8.03], [0.36, 17.7, 7.94], [7.46, 19.71, 8.09], [0.27, 1.5, 8.12], [7.46, 3.53, 8.14], [0.31, 5.59, 8.23], [1.79, 7.59, 8.14], [3.23, 9.6, 8.15], [1.81, 11.65, 8.23], [3.23, 13.66, 8.19], [1.78, 15.64, 8.29], [3.09, 17.72, 7.96], [1.72, 19.75, 8.16], [3.17, 1.5, 8.05], [1.74, 3.52, 8.1], [3.15, 5.54, 8.21], [4.59, 7.55, 8.2], [6.08, 9.61, 8.17], [4.64, 11.63, 8.26], [5.97, 13.76, 8.24], [4.5, 15.72, 8.02], [6.04, 17.69, 7.96], [4.56, 19.71, 8.04], [6.02, 1.46, 8.05], [4.59, 3.54, 8.12], [6.07, 5.56, 8.14], [7.52, 9.51, 10.06], [0.32, 11.66, 10.35], [7.52, 13.75, 9.94], [0.26, 15.79, 10.33], [7.49, 17.75, 9.78], [0.1, -0.46, 10.34], [7.33, 1.52, 10.0], [0.33, 3.41, 10.13], [0.37, 7.54, 10.09], [1.13, 8.67, 11.96], [1.74, 9.68, 9.96], [3.26, 11.56, 10.35], [1.79, 13.59, 10.09], [3.29, 15.75, 10.33], [1.67, 17.76, 9.95], [3.31, -0.58, 10.44], [1.8, 1.41, 9.94], [3.21, 3.44, 10.26], [1.74, 5.4, 10.22], [3.08, 7.53, 10.42], [4.67, 9.57, 10.02], [6.06, 11.62, 10.61], [6.09, 15.77, 9.85], [6.01, 17.46, 11.66], [5.95, 19.64, 10.17], [5.62, 0.87, 12.05], [4.61, 1.47, 9.94], [5.99, 3.51, 10.11], [4.68, 5.56, 10.07], [6.1, 7.6, 10.16], [4.64, 17.16, 12.72], [4.57, 12.3, 11.63], [5.03, 6.91, 13.21], [4.49, 1.72, 13.05], [0.23, 15.31, 12.05], [0.5, 9.64, 13.21], [1.1, 4.58, 13.11], [0.33, -0.44, 12.33], [7.26, 17.36, 12.87], [7.62, 11.46, 11.79], [7.33, 5.61, 12.37], [7.13, 1.45, 12.73], [3.18, 14.5, 11.64], [2.79, 8.0, 12.32], [3.08, 3.76, 12.22], [2.95, 19.19, 12.49], [8.23, 16.17, 13.24], [8.11, 10.89, 13.27], [8.38, 5.42, 13.55], [8.31, 0.65, 13.41], [3.96, 13.48, 12.64], [3.82, 7.85, 13.58], [3.93, 3.11, 13.48], [4.05, 18.44, 13.42], [5.27, 19.53, 13.71], [5.15, 14.24, 13.47], [4.39, 9.3, 14.05], [5.15, 4.25, 13.76], [1.01, 17.24, 13.68], [0.34, 12.12, 13.96], [0.39, 6.81, 14.15], [0.84, 1.7, 13.94], [7.56, 15.19, 14.36], [6.77, 10.46, 14.03], [7.62, 4.59, 14.72], [7.69, -0.18, 14.69], [2.94, 12.73, 13.7], [2.96, 7.2, 14.79], [3.02, 3.0, 14.79], [3.3, 18.0, 14.79], [6.19, -0.61, 15.08], [6.1, 14.58, 14.76], [5.7, 9.68, 14.93], [6.09, 4.42, 15.17], [1.84, 17.41, 15.13], [1.77, 12.25, 14.73], [1.46, 7.03, 15.36], [1.74, 2.09, 15.22], [6.15, 18.21, 15.8], [6.27, 13.18, 15.54], [6.28, 8.32, 15.6], [5.94, 3.07, 16.01], [1.78, 15.94, 15.7], [2.06, 10.84, 15.48], [1.48, 5.72, 16.3], [2.21, 0.69, 15.85], [5.44, 15.66, 15.78], [5.3, 10.72, 16.09], [5.62, 5.72, 15.98], [5.46, 0.49, 16.0], [1.6, 13.35, 15.89], [1.02, 8.4, 16.08], [0.99, 3.02, 16.3], [1.15, 18.48, 16.1], [5.75, 16.95, 16.72], [5.71, 12.16, 16.68], [5.99, 7.15, 16.68], [5.62, 1.79, 16.94], [1.6, 14.71, 16.73], [1.58, 9.8, 16.65], [1.26, 4.37, 17.16], [1.69, -0.44, 16.88], [4.4, 17.24, 17.57], [4.36, 12.73, 17.34], [4.72, 7.54, 17.59], [4.23, 2.1, 17.7], [0.2, 14.82, 17.52], [0.37, 10.42, 17.51], [-0.1, 4.59, 18.02], [0.44, 0.12, 17.68], [7.03, 16.74, 17.68], [6.87, 12.02, 17.78], [7.34, 6.95, 17.56], [6.8, 1.53, 17.99], [2.86, 14.82, 17.72], [2.88, 9.44, 17.53], [2.6, 4.16, 18.08], [2.96, -0.81, 17.78], [8.13, 15.92, 18.53], [8.02, 11.22, 18.56], [7.94, 5.97, 18.69], [8.03, 0.8, 18.73], [3.83, 13.76, 18.45], [3.86, 8.59, 18.46], [3.62, 3.12, 18.79], [3.87, 18.39, 18.6], [5.21, 19.06, 19.16], [5.12, 14.42, 19.16], [4.83, 9.62, 19.21], [4.88, 3.85, 19.5], [0.79, 16.78, 19.09], [0.34, 12.34, 19.29], [0.63, 6.6, 19.42], [0.2, 1.97, 19.52], [7.42, 15.32, 19.84], [7.34, 10.23, 19.64], [6.73, 5.67, 19.71], [7.56, -0.35, 19.76], [2.94, 13.08, 19.58], [3.04, 7.71, 19.55], [2.8, 2.3, 19.9], [2.98, 17.88, 19.84], [5.57, 5.59, 12.25], [4.56, 17.68, 9.76], [1.37, 18.36, 12.18], [7.47, 5.52, 10.16], [1.88, 4.55, 12.0]], "top_of_the_easiest_route_A": [[7.41, 20.07, 0.19], [0.32, 1.73, 0.01], [7.31, 3.6, 0.29], [-0.1, 4.44, 22.55], [7.67, 7.64, 0.39], [0.33, 8.46, 22.94], [7.73, 11.6, 0.33], [0.19, 12.48, 23.0], [7.57, 15.77, 0.08], [0.07, 16.78, 22.88], [1.77, 19.88, 0.2], [2.83, 0.67, 22.97], [2.13, 4.27, 0.26], [3.29, 5.0, 22.6], [1.57, 7.4, 0.3], [2.36, 9.73, 21.54], [1.76, 11.62, 0.53], [2.89, 12.56, 22.99], [1.49, 14.75, 22.98], [3.01, 16.68, 22.89], [4.41, 19.92, 0.24], [5.64, 0.66, 22.92], [4.51, 3.78, 0.38], [6.07, 5.73, 0.18], [3.17, 9.55, 0.44], [5.98, 9.55, 0.02], [4.38, 11.6, 0.14], [5.87, 12.32, 22.56], [4.62, 15.63, 0.08], [5.81, 16.92, 22.61], [6.15, -0.82, 20.42], [6.05, 14.71, 20.44], [5.92, 9.85, 20.38], [5.83, 4.63, 20.53], [1.69, 17.09, 20.41], [1.72, 12.2, 20.11], [1.8, 7.1, 20.4], [1.35, 2.23, 20.61], [6.41, 18.18, 21.43], [6.56, 13.49, 21.38], [6.09, 8.53, 21.29], [6.87, 3.85, 21.57], [2.34, 15.92, 21.35], [2.2, 10.68, 20.13], [2.33, 6.0, 21.45], [1.42, 0.97, 21.67], [5.23, 15.69, 21.45], [5.42, 11.06, 21.35], [4.89, 5.3, 21.72], [5.48, 0.41, 21.19], [1.46, 12.82, 21.64], [1.16, 8.38, 21.2], [1.01, 3.58, 21.42], [0.73, 17.83, 21.5], [7.43, 1.66, 2.0], [0.37, 3.67, 2.02], [7.56, 5.66, 2.06], [0.37, 7.71, 2.27], [7.48, 9.67, 2.06], [0.28, 11.72, 2.31], [7.42, 13.74, 1.9], [0.32, 15.75, 1.95], [7.38, 17.82, 1.77], [0.28, 19.83, 2.04], [1.73, 1.57, 2.05], [3.12, 3.61, 2.25], [1.77, 5.71, 2.19], [3.2, 7.74, 2.06], [1.7, 9.73, 2.32], [3.27, 11.69, 2.24], [1.75, 13.72, 2.07], [3.18, 15.76, 1.92], [1.74, 17.78, 1.9], [3.13, 19.83, 2.12], [4.57, 1.62, 2.07], [6.0, 3.68, 2.2], [4.5, 5.68, 2.07], [6.02, 7.66, 2.09], [4.73, 9.71, 2.19], [6.04, 11.71, 2.05], [4.7, 13.74, 1.8], [6.06, 15.77, 1.95], [4.66, 17.8, 1.83], [6.01, 19.88, 2.06], [7.51, 3.64, 4.09], [0.32, 5.67, 4.15], [7.44, 7.68, 4.12], [0.29, 9.72, 4.22], [7.4, 11.77, 4.19], [0.29, 13.77, 4.07], [7.44, 15.78, 3.96], [0.27, 17.79, 3.91], [7.47, 19.84, 4.06], [0.3, 1.62, 4.07], [1.69, 3.65, 4.17], [3.17, 5.67, 4.16], [1.8, 7.7, 4.17], [3.22, 9.71, 4.2], [1.8, 11.74, 4.22], [3.24, 13.77, 4.01], [1.76, 15.77, 3.91], [3.2, 17.8, 3.94], [1.69, 19.82, 4.08], [3.14, 1.6, 4.12], [4.59, 3.63, 4.16], [6.04, 5.66, 4.11], [4.62, 7.67, 4.09], [6.07, 9.71, 4.17], [4.66, 11.73, 4.2], [6.02, 13.77, 4.0], [4.64, 15.81, 3.92], [6.05, 17.82, 3.95], [4.61, 19.83, 4.06], [6.04, 1.62, 4.1], [7.5, 5.69, 6.15], [0.31, 7.72, 6.17], [7.47, 9.75, 6.21], [0.32, 11.75, 6.19], [7.41, 13.78, 6.08], [0.32, 15.78, 5.95], [7.49, 17.81, 5.99], [0.32, 19.84, 6.11], [7.52, 1.63, 6.13], [0.32, 3.68, 6.2], [1.72, 5.71, 6.18], [3.2, 7.7, 6.16], [1.76, 9.74, 6.21], [3.2, 11.75, 6.23], [1.81, 13.76, 6.03], [3.2, 15.81, 5.91], [1.73, 17.8, 5.9], [3.14, 19.86, 6.07], [1.69, 1.63, 6.15], [3.13, 3.65, 6.16], [4.62, 5.65, 6.15], [6.04, 7.7, 6.15], [4.62, 9.72, 6.23], [6.03, 11.76, 6.22], [4.6, 13.78, 6.09], [6.04, 15.82, 6.01], [4.63, 17.87, 6.0], [6.07, 19.86, 6.07], [4.61, 1.65, 6.11], [6.08, 3.65, 6.16], [7.44, 7.74, 8.15], [0.31, 9.74, 8.22], [7.44, 11.76, 8.23], [0.33, 13.78, 7.95], [7.57, 15.79, 7.97], [0.39, 17.79, 7.97], [7.51, 19.82, 8.13], [0.3, 1.63, 8.2], [7.55, 3.67, 8.23], [0.29, 5.74, 8.23], [1.8, 7.74, 8.13], [3.18, 9.76, 8.21], [1.78, 11.84, 8.31], [3.2, 13.81, 8.18], [1.8, 15.78, 7.89], [3.1, 17.87, 7.92], [1.69, 19.87, 8.24], [3.16, 1.62, 8.08], [1.73, 3.67, 8.3], [3.16, 5.68, 8.15], [4.6, 7.72, 8.17], [6.06, 9.74, 8.19], [4.63, 11.77, 8.28], [5.9, 13.91, 8.14], [4.51, 15.89, 7.93], [6.12, 17.8, 8.05], [4.61, 19.84, 8.01], [6.07, 1.58, 8.07], [4.56, 3.65, 8.12], [6.09, 5.68, 8.11], [7.44, 9.67, 10.12], [0.3, 11.88, 10.34], [7.42, 13.67, 9.76], [-0.42, 15.48, 10.86], [7.7, 17.7, 9.9], [0.05, -0.34, 10.38], [7.36, 1.68, 10.05], [0.38, 3.62, 10.59], [0.35, 7.7, 10.06], [0.94, 8.0, 12.22], [1.73, 9.81, 10.09], [3.24, 11.74, 10.35], [1.49, 14.11, 9.9], [3.46, 16.26, 11.14], [1.76, 17.9, 10.09], [3.34, -0.38, 10.18], [1.82, 1.63, 10.04], [3.26, 3.7, 10.46], [1.77, 5.7, 10.03], [3.13, 7.74, 10.41], [4.67, 9.74, 10.04], [6.01, 11.85, 10.57], [6.0, 15.87, 9.85], [6.02, 17.62, 11.64], [5.99, 19.72, 10.16], [5.58, 1.02, 11.99], [4.64, 1.65, 9.92], [6.0, 3.67, 10.06], [4.67, 5.75, 9.97], [6.07, 7.73, 10.23], [4.4, 17.22, 12.52], [4.5, 12.47, 11.64], [4.97, 6.82, 13.18], [4.4, 1.68, 13.08], [0.07, 15.32, 12.5], [0.46, 9.4, 13.1], [0.64, 4.18, 12.3], [0.2, -0.36, 12.33], [7.01, 17.39, 13.06], [7.65, 11.27, 11.67], [7.07, 5.6, 12.31], [7.03, 1.52, 12.82], [3.21, 14.73, 11.96], [2.77, 7.97, 12.29], [3.63, 4.13, 12.24], [2.71, 19.23, 12.96], [8.06, 16.31, 13.57], [8.16, 10.72, 13.16], [8.35, 5.17, 13.18], [8.2, 0.68, 13.47], [3.97, 13.57, 12.79], [3.83, 7.84, 13.54], [4.0, 3.15, 13.49], [3.92, 18.38, 13.56], [5.18, 19.36, 13.84], [5.2, 14.26, 13.62], [4.44, 9.27, 13.97], [5.29, 4.15, 13.93], [0.83, 17.38, 13.86], [0.44, 11.94, 13.79], [0.63, 6.59, 13.69], [0.75, 1.67, 14.01], [7.46, 15.39, 14.76], [6.83, 10.41, 14.01], [7.79, 4.58, 14.6], [7.62, -0.24, 14.7], [3.0, 12.72, 13.81], [2.98, 7.22, 14.78], [2.92, 3.07, 14.68], [3.35, 17.63, 14.88], [6.13, -0.66, 15.16], [6.04, 14.6, 14.98], [5.72, 9.65, 14.88], [6.31, 4.37, 15.21], [1.8, 17.34, 15.24], [1.76, 12.16, 14.72], [1.45, 6.94, 15.16], [1.74, 2.09, 15.2], [6.12, 18.2, 15.96], [6.28, 13.18, 15.68], [6.29, 8.3, 15.58], [6.22, 3.05, 16.11], [1.58, 15.86, 15.74], [2.02, 10.74, 15.47], [1.41, 5.65, 16.11], [2.25, 0.7, 15.85], [5.26, 15.62, 15.98], [5.28, 10.7, 16.02], [5.83, 5.68, 16.02], [5.45, 0.52, 16.02], [1.44, 13.25, 15.88], [0.92, 8.3, 15.86], [1.0, 2.98, 16.34], [1.26, 18.48, 16.22], [5.68, 16.92, 16.85], [5.71, 12.08, 16.72], [6.05, 7.15, 16.69], [5.66, 1.8, 16.96], [1.51, 14.6, 16.73], [1.53, 9.65, 16.57], [1.25, 4.38, 17.11], [1.74, -0.39, 16.92], [4.32, 17.24, 17.69], [4.36, 12.61, 17.43], [4.76, 7.48, 17.59], [4.24, 2.22, 17.62], [0.16, 14.73, 17.62], [0.36, 10.24, 17.51], [-0.11, 4.64, 17.96], [0.45, 0.16, 17.69], [6.99, 16.68, 17.76], [6.88, 11.87, 17.78], [7.38, 7.05, 17.61], [6.74, 1.44, 18.09], [2.85, 14.7, 17.63], [2.82, 9.24, 17.45], [2.59, 4.25, 18.04], [3.0, -0.7, 17.86], [8.13, 15.88, 18.57], [8.06, 11.1, 18.55], [7.95, 5.99, 18.69], [8.03, 0.78, 18.77], [3.84, 13.73, 18.45], [3.87, 8.53, 18.44], [3.6, 3.18, 18.75], [3.85, 18.44, 18.65], [5.22, 19.07, 19.16], [5.12, 14.42, 19.15], [4.84, 9.6, 19.18], [4.85, 3.88, 19.51], [0.81, 16.75, 19.08], [0.37, 12.27, 19.23], [0.65, 6.58, 19.42], [0.17, 1.97, 19.56], [7.44, 15.32, 19.9], [7.36, 10.18, 19.68], [6.74, 5.65, 19.7], [7.6, -0.39, 19.79], [2.93, 13.11, 19.62], [3.06, 7.69, 19.57], [2.76, 2.32, 19.83], [2.94, 17.96, 19.89], [5.26, 5.38, 12.29], [4.52, 17.8, 9.71], [1.28, 18.48, 12.32], [7.41, 5.67, 10.15], [1.34, 16.08, 9.74]]}, "notes_on_the_results": {"doubts": ["For B as an interstitial, at the interface: its route along [001] passes a form with an atom on another element's site, and such routes weren't sought systematically.", "For B as an interstitial, at the interface: its route along [1-10] passes a form with an atom on another element's site, and such routes weren't sought systematically.", "For B as an interstitial, at the interface: its lowest form also has Al and O of the clean cell over 0.7 Å from any site, as when the guest pushes an atom aside or takes its place, or the other material flexes. The relaxed hops of its routes don't pass that form, so its barriers assume equilibrium between the forms, and leaving it may take more."]}, "run_times": ["search for forms and paths on the learned potential PET-MAD (321 atoms): 29,478 s on 16 vCPUs (AMD EPYC).", "r²SCAN relaxations of forms, paths and saddles in the DFT code, 19 runs (321 atoms): 26 to 304 s each on one H100.", "force constants on the learned potential PET-MAD, from which DFT's optimiser starts, 15 runs (321 atoms): 130 to 1,329 s each on 8 vCPUs (AMD EPYC, Intel Xeon).", "search for forms and paths on the learned potential PET-MAD, 22 runs (129 to 321 atoms): 3 to 6,354 s each on 8 vCPUs (AMD EPYC, Intel Xeon).", "r²SCAN single point, with a search for lower electronic states, in the DFT code, 26 runs (129 to 321 atoms): 38 to 147 s each on one H100.", "PBEsol stresses of the perfect crystal, for its lattice, in the DFT code (2 atoms): 5 s on 16 vCPUs (AMD EPYC).", "PBEsol single point, with a search for lower electronic states, in the DFT code, 7 runs (129 to 321 atoms): 22 to 43 s each on one H100.", "RPBE stresses of the perfect crystal, for its lattice, in the DFT code (2 atoms): 7 s on 16 vCPUs (AMD EPYC).", "RPBE single point, with a search for lower electronic states, in the DFT code, 7 runs (129 to 321 atoms): 22 to 55 s each on one H100.", "r²SCAN single point, with a search for lower electronic states, in the DFT code, 2 runs (128 to 320 atoms): 32 to 96 s each on one H200.", "PBEsol single point, with a search for lower electronic states, in the DFT code, 2 runs (128 to 320 atoms): 19 to 37 s each on one H200.", "RPBE single point, with a search for lower electronic states, in the DFT code, 2 runs (128 to 320 atoms): 20 to 40 s each on one H200.", "r²SCAN relaxations of forms, paths and saddles in the DFT code, 14 runs (129 atoms): 162 to 2,915 s each on 8 vCPUs (AMD EPYC, AMD EPYC 9755, Intel Xeon 6975P-C)."]}